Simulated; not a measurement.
{"formula": "Cs2VPoSe2", "space_group": "C2/m", "property": "Bader charges", "method": {"name": "r²SCAN+rVV10, with Bader's analysis of the density", "program": "our DFT code", "known_error": "In our tests on over 100 crystals, our DFT code's and VASP's mean charges of an element differed by 0.01 e in the median, and by about 0.3 e at most, in perchlorates, where our DFT code's match a calculation with all the electrons."}, "notes": ["A Bader charge is not an oxidation state: in a salt it's usually smaller, and in an alloy it also counts how the atoms share the space.", "Our own script averages the atoms' charges, and gives any maximum of the density on a bond between two like atoms of a non-metal or metalloid to those atoms.", "The values leave out spin–orbit coupling.", "The remaining notes are on the crystal's structure and ground state.", "Nearly all the compounds of Po from which the hull is built are copies of like elements' compounds, so a missing competing phase is likelier than usual.", "Without a U, the gap in r²SCAN+rVV10 of a compound with moments on an open d shell can be several times too narrow.", "r²SCAN+rVV10 can choose the wrong magnetic order, or give one to a crystal that really has none."], "caution": "The crystal's structure or ground state is in some doubt; see the notes after the results.", "structure": {"cell": {"a": 14.414, "b": 7.621, "c": 10.514, "beta": 125.01}, "sites": [["Cs", "4i", 0.0732, 0, 0.3535], ["Cs", "4i", 0.269, 0, 0.1553], ["V", "4i", 0.3988, 0, 0.8435], ["Po", "4i", 0.4021, 0, 0.6002], ["Se", "4g", 0, 0.2528, 0], ["Se", "4i", 0.2183, 0, 0.776]], "relaxed_in": "r²SCAN+rVV10", "starting_structure": "a guess, made by putting other elements into another crystal's structure, with its cell estimated from like compounds, by learned potentials and a fit to DFT's volumes"}, "values": {"mean_charges_e": {"Cs": 0.79, "V": 1.29, "Po": -0.86, "Se": -1.0}, "mean_basin_volumes_Å3": {"Cs": 40.5, "V": 12.2, "Po": 58.6, "Se": 42.1}}, "ground_state": {"method": "r²SCAN+rVV10", "program": "our DFT code", "energy_above_hull_meV_per_atom": 60, "magnetic_order": "antiferromagnetic"}, "notes_on_the_results": {"notes": ["The remaining notes are on the crystal's structure and ground state.", "The ground state's band edges weren't searched for again with spin–orbit coupling, so its gap with that may be too wide."]}, "run_times": {"this_property": ["Our DFT code, r²SCAN+rVV10 single point with Bader charges (24 atoms, 54 k-points, spin-polarised): 9.1 min on 16 vCPUs (Intel Xeon)."]}}